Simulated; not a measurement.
{"series": "Adsorption of Cl on metals with adsorbed O", "what_changes": "the metal, with its usual cover of O", "about": "These values are gathered from the members' own records, and the series may have further members that aren't given here. A pair of members is compared in the methods that have both. The methods disagree on it if two put it in opposite orders, each by more than any stated margin, and it's otherwise too close to tell if one is within that margin. Signs are counted likewise. A percentage is null where the mean size is within the margin. Agreement between methods doesn't show that they're right.", "quantities": [{"quantity": "adsorption energy, in eV", "methods_and_checks": ["Plane-wave PAW DFT, with one adsorbate in a periodic slab's cell. A learned potential proposed the poses, r²SCAN+rVV10 relaxed the best, and the other functionals took its lowest structure, which they relaxed again on metals and left as it was elsewhere, so another form may be lower in them. Each value is for the lowest structure found in which the adsorbate stays whole, counted from the clean slab and the free adsorbate, and is negative for binding. A member that reacted in every start, or in effect in its lowest structure, is missing. Reactions weren't searched for and no barrier was calculated, so a member with no remark on a lower product may be only metastable too. Members can also differ in their cell, as each one's coverage shows, and unlike surfaces in their slab's thickness and in how fully they're ended."], "members": [{"member": "Mo(110), with half a layer of O in threefold hollows (2×1)", "note": "0.9 per nm²; Cl bonded to the surface's Mo at 2.47 Å; its class is unchecked against measurements", "r²SCAN+rVV10": -3.97, "rev-vdW-DF2": -3.83, "vdW-DF2": -3.25, "RPBE": -3.22}, {"member": "Ru(0001), with a quarter layer of O in hcp hollows (2×2)", "note": "1.0 per nm²; Cl bonded to the surface's Ru at 2.48 Å; its class is unchecked against measurements", "r²SCAN+rVV10": -3.59, "rev-vdW-DF2": -3.46, "vdW-DF2": -2.84, "RPBE": -2.88}, {"member": "W(110), with half a layer of O in threefold hollows (2×1)", "note": "0.9 per nm²; Cl bonded to the surface's W at 2.47 Å; its class is unchecked against measurements", "r²SCAN+rVV10": -3.96, "rev-vdW-DF2": -3.81, "vdW-DF2": -3.2, "RPBE": -3.21}, {"member": "Ir(111), with a quarter layer of O in fcc hollows (2×2)", "note": "1.0 per nm²; Cl bonded to the surface's Ir at 2.29 Å; its class is unchecked against measurements", "r²SCAN+rVV10": -3.07, "rev-vdW-DF2": -2.99, "vdW-DF2": -2.56, "RPBE": -2.44}, {"member": "Pt(111), with a quarter layer of O in fcc hollows (2×2)", "note": "0.9 per nm²; Cl bonded to the surface's Pt at 2.29 Å; its class is unchecked against measurements; its own record has a doubt", "r²SCAN+rVV10": -2.67, "rev-vdW-DF2": -2.58, "vdW-DF2": -2.17, "RPBE": -2.06}], "agreement": {"margin": 0.05, "all methods": {"on_each_member's_sign": {"agree": 5, "disagree": 0}, "on_each_pair's_order": {"agree": 9, "disagree": 0, "too_close_to_tell": 1}}, "rev-vdW-DF2 against r²SCAN+rVV10": {"on_each_member's_sign": {"agree": 5, "disagree": 0}, "on_each_pair's_order": {"agree": 9, "disagree": 0, "too_close_to_tell": 1}, "mean_difference": 0.118, "mean_absolute_difference_as_percent_of_the_mean_size": 3.4, "mean_absolute_difference_in_changes_between_members_as_percent_of_their_mean_size": 5.4}, "vdW-DF2 against r²SCAN+rVV10": {"on_each_member's_sign": {"agree": 5, "disagree": 0}, "on_each_pair's_order": {"agree": 9, "disagree": 0, "too_close_to_tell": 1}, "mean_difference": 0.648, "mean_absolute_difference_as_percent_of_the_mean_size": 18.8, "mean_absolute_difference_in_changes_between_members_as_percent_of_their_mean_size": 21.8}, "RPBE against r²SCAN+rVV10": {"on_each_member's_sign": {"agree": 5, "disagree": 0}, "on_each_pair's_order": {"agree": 9, "disagree": 0, "too_close_to_tell": 1}, "mean_difference": 0.69, "mean_absolute_difference_as_percent_of_the_mean_size": 20.0, "mean_absolute_difference_in_changes_between_members_as_percent_of_their_mean_size": 11.5}}}]}